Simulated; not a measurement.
{"film": "Al3Ti", "space_group": "I4/mmm (139)", "method": "Exact exchange with the random phase approximation (RPA) on PBEsol's orbitals, in our DFT code, on rev-vdW-DF2's structures, with a screening cutoff of 400 eV whose convergence wasn't tested. Fermi–Dirac smearing of 0.1 eV is roughly taken out by the mean of the energy and the free energy, which wasn't tested against narrower widths. The RPA's values haven't been checked against measurements. The functionals beside it: Plane-wave PAW DFT in our DFT code, with no Hubbard U or spin–orbit coupling. rev-vdW-DF2 made the structures, and the other functionals are single points on those. Each energy had a search for lower electronic states, and is extrapolated to no smearing. optB88-vdW is close kin to rev-vdW-DF2, so their agreement shows little, and RPBE has no dispersion, which leaves layered and molecular crystals strained or unbound. VASP repeats three of the functionals on the same structures and meshes, at 600 eV, with its GW datasets for the transition metals, as the lower of runs with and without spin.", "static_energy_of_formation_from_the_solid_elements_in_eV_an_atom": {"by_mesh": [{"k_meshes": {"Al3Ti": "6×6×6", "Al": "9×9×9", "Ti": "8×8×5"}, "RPA": -0.41}, {"k_meshes": {"Al3Ti": "8×8×8", "Al": "12×12×12", "Ti": "11×11×6"}, "RPA": -0.409}, {"k_meshes": {"Al3Ti": "10×10×10", "Al": "14×14×14", "Ti": "13×13×7"}, "RPA": -0.409}], "functionals": {"rev-vdW-DF2": -0.403, "r²SCAN+rVV10": -0.441, "optB88-vdW": -0.404, "RPBE": -0.391}, "functionals_in_VASP": {"rev-vdW-DF2": -0.403, "r²SCAN+rVV10": -0.44, "optB88-vdW": -0.402}}, "VASP's_as_a_percentage_of_dft's": {"rev-vdW-DF2": 100.0, "r²SCAN+rVV10": 99.8, "optB88-vdW": 99.5}, "functionals_as_percentages_of_the_RPA_on_its_finest_mesh": {"rev-vdW-DF2": 99, "r²SCAN+rVV10": 108, "optB88-vdW": 99, "RPBE": 96}, "structure_in_rev-vdW-DF2": {"cell": {"a_Å": 3.833, "b_Å": 3.833, "c_Å": 5.087, "alpha": 112.133, "beta": 112.133, "gamma": 90.0}, "fractional_positions": "Ti 0.0000 0.0000 0.0000; Al 0.5000 0.5000 0.0000; Al 0.7500 0.2500 0.5000; Al 0.2500 0.7500 0.5000"}, "run_times": ["the RPA on PBEsol's orbitals, in our DFT code, 6 runs (1 to 4 atoms): 8 to 15 s each on one H200.", "the RPA on PBEsol's orbitals, in our DFT code, 3 runs (2 atoms): 9 to 11 s each on one H100."]}